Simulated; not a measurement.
{"series": "Ordered monolayers: R–SO₃H → RSO₃* + ½ H₂; bare Co(0001); 4.76 molecules per nm²", "what_changes": "the tail", "about": "These values are gathered from the members' own records, and the series may have further members that aren't given here. A pair of members is compared in the methods that have both. The methods disagree on it if two put it in opposite orders, each by more than any stated margin, and it's otherwise too close to tell if one is within that margin. Signs are counted likewise. A percentage is null where the mean size is within the margin. Agreement between methods doesn't show that they're right.", "quantities": [{"quantity": "the energy of the equation, per molecule, in eV", "methods_and_checks": ["Plane-wave PAW DFT in VASP 6.6.1, at 0 K with no vibrations. rev-vdW-DF2 relaxed the structures, and r²SCAN+rVV10, optB88-vdW and BEEF-vdW are single points on those. These calculations missed our marks against measured monolayers, as their changes of work function are off by 69 to 87%, mostly too negative, and their energies are unchecked. A second, harder search of 55 random layers found a packing over 0.1 eV lower for 3 of them, by up to 0.3 eV (16%). It moved their changes of work function, which depend strongly on the packing, by about 0.14 eV (12%) on average, and by up to 1.6 eV."], "members": [{"member": "R = butyl", "rev-vdW-DF2": -1.58, "r²SCAN+rVV10": -1.72, "optB88-vdW": -1.87, "BEEF-vdW": -1.11}, {"member": "R = phenyl", "rev-vdW-DF2": -1.63, "r²SCAN+rVV10": -1.85, "optB88-vdW": -1.88, "BEEF-vdW": -1.06}, {"member": "R = octyl", "rev-vdW-DF2": -1.88, "r²SCAN+rVV10": -2.02, "optB88-vdW": -2.32, "BEEF-vdW": -1.33}, {"member": "R = dodecyl", "rev-vdW-DF2": -2.19, "r²SCAN+rVV10": -2.33, "optB88-vdW": -2.75, "BEEF-vdW": -1.48}, {"member": "R = octadecyl", "rev-vdW-DF2": -2.71, "r²SCAN+rVV10": -2.92, "optB88-vdW": -3.48, "BEEF-vdW": -1.92}], "agreement": {"margin": 0.1, "all methods": {"on_each_member's_sign": {"agree": 5, "disagree": 0}, "on_each_pair's_order": {"agree": 9, "disagree": 0, "too_close_to_tell": 1}}, "r²SCAN+rVV10 against rev-vdW-DF2": {"on_each_member's_sign": {"agree": 5, "disagree": 0}, "on_each_pair's_order": {"agree": 9, "disagree": 0, "too_close_to_tell": 1}, "mean_difference": -0.17, "mean_absolute_difference_as_percent_of_the_mean_size": 8.5, "mean_absolute_difference_in_changes_between_members_as_percent_of_their_mean_size": 8.2}, "optB88-vdW against rev-vdW-DF2": {"on_each_member's_sign": {"agree": 5, "disagree": 0}, "on_each_pair's_order": {"agree": 9, "disagree": 0, "too_close_to_tell": 1}, "mean_difference": -0.462, "mean_absolute_difference_as_percent_of_the_mean_size": 23.1, "mean_absolute_difference_in_changes_between_members_as_percent_of_their_mean_size": 46.5}, "BEEF-vdW against rev-vdW-DF2": {"on_each_member's_sign": {"agree": 5, "disagree": 0}, "on_each_pair's_order": {"agree": 9, "disagree": 0, "too_close_to_tell": 1}, "mean_difference": 0.618, "mean_absolute_difference_as_percent_of_the_mean_size": 30.9, "mean_absolute_difference_in_changes_between_members_as_percent_of_their_mean_size": 28.4}}}, {"quantity": "the change of work function, in eV", "methods_and_checks": ["Plane-wave PAW DFT in VASP 6.6.1, at 0 K with no vibrations. rev-vdW-DF2 relaxed the structures, and r²SCAN+rVV10, optB88-vdW and BEEF-vdW are single points on those. These calculations missed our marks against measured monolayers, as their changes of work function are off by 69 to 87%, mostly too negative, and their energies are unchecked. A second, harder search of 55 random layers found a packing over 0.1 eV lower for 3 of them, by up to 0.3 eV (16%). It moved their changes of work function, which depend strongly on the packing, by about 0.14 eV (12%) on average, and by up to 1.6 eV."], "members": [{"member": "R = butyl", "rev-vdW-DF2": -0.8, "r²SCAN+rVV10": -0.78, "optB88-vdW": -0.74, "BEEF-vdW": -0.59}, {"member": "R = phenyl", "rev-vdW-DF2": -2.73, "r²SCAN+rVV10": -2.82, "optB88-vdW": -2.67, "BEEF-vdW": -2.54}, {"member": "R = octyl", "rev-vdW-DF2": -0.82, "r²SCAN+rVV10": -0.8, "optB88-vdW": -0.76, "BEEF-vdW": -0.61}, {"member": "R = dodecyl", "rev-vdW-DF2": -0.8, "r²SCAN+rVV10": -0.78, "optB88-vdW": -0.74, "BEEF-vdW": -0.59}, {"member": "R = octadecyl", "rev-vdW-DF2": -2.03, "r²SCAN+rVV10": -2.09, "optB88-vdW": -1.98, "BEEF-vdW": -1.82}], "agreement": {"margin": 0.3, "all methods": {"on_each_member's_sign": {"agree": 5, "disagree": 0}, "on_each_pair's_order": {"agree": 7, "disagree": 0, "too_close_to_tell": 3}}, "r²SCAN+rVV10 against rev-vdW-DF2": {"on_each_member's_sign": {"agree": 5, "disagree": 0}, "on_each_pair's_order": {"agree": 7, "disagree": 0, "too_close_to_tell": 3}, "mean_difference": -0.018, "mean_absolute_difference_as_percent_of_the_mean_size": 2.9, "mean_absolute_difference_in_changes_between_members_as_percent_of_their_mean_size": 5.9}, "optB88-vdW against rev-vdW-DF2": {"on_each_member's_sign": {"agree": 5, "disagree": 0}, "on_each_pair's_order": {"agree": 7, "disagree": 0, "too_close_to_tell": 3}, "mean_difference": 0.058, "mean_absolute_difference_as_percent_of_the_mean_size": 4.0, "mean_absolute_difference_in_changes_between_members_as_percent_of_their_mean_size": 0.4}, "BEEF-vdW against rev-vdW-DF2": {"on_each_member's_sign": {"agree": 5, "disagree": 0}, "on_each_pair's_order": {"agree": 7, "disagree": 0, "too_close_to_tell": 3}, "mean_difference": 0.206, "mean_absolute_difference_as_percent_of_the_mean_size": 14.3, "mean_absolute_difference_in_changes_between_members_as_percent_of_their_mean_size": 0.8}}}]}